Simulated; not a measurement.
{"formula": "AgPdCl6", "space_group": "C2/c", "property": "altermagnetism and spin splitting", "method": {"name": "r²SCAN+rVV10", "program": "dft", "known_error": "Its classing of a given order agreed with a second analysis for all 137 antiferromagnets in our tests, so it is as sure as the calculated order and structure."}, "notes": ["In the calculated order, spins are opposed in all of the Ag–Ag pairs at 5.56 Å and in none at 6.21 Å. The real crystal's pattern can be another.", "The remaining notes are on the crystal's structure and ground state.", "Without a U, the gap in r²SCAN+rVV10 of a compound with moments on an open d shell can be several times too narrow.", "r²SCAN+rVV10 can choose the wrong magnetic order, or give one to a crystal that really has none."], "values": {"is_altermagnet": false, "largest_spin_moment_within_a_sphere_μB": 0.36}, "structure": {"cell": {"a": 6.478, "b": 10.59, "c": 11.12, "beta": 93.81}, "sites": [["Ag", "4e", 0, 0.0012, 0.25], ["Pd", "4e", 0, 0.3354, 0.25], ["Cl", "8f", 0.1477, 0.1768, 0.3771], ["Cl", "8f", 0.1439, 0.4875, 0.3773], ["Cl", "8f", 0.2077, 0.1654, 0.8623]], "relaxed_in": "r²SCAN+rVV10", "starting_structure": "a guess, made by putting other elements into another crystal's structure, and relaxing or resizing it with learned potentials"}, "ground_state": {"method": "r²SCAN+rVV10", "program": "dft", "energy_above_hull_meV_per_atom": 0, "magnetic_order": "antiferromagnetic"}, "notes_on_the_results": {"notes": ["It isn't an altermagnet, since an inversion takes one spin's atoms to the other's, which makes the two spins' bands the same at every k-point. None of the orders that were searched is one."]}}